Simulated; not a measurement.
{"material": "P4/nmm PbClF(001) on Pnma SrZrO₃(010)", "family": "junctions of semiconductors and insulators", "design": {"substrate": "SrZrO3", "film": "PbClF", "fit": 1}, "method": "One abrupt interface between two stoichiometric slabs in vacuum, at 0 K, with the film strained to the substrate. Indices are on the axes of each space group's standard setting. Each crystal was relaxed beforehand in r²SCAN+rVV10 in VASP. The learned potential PET-MAD ranked its faces and endings, and with D3 chose the arrangement, and but for magnetic metals and some other magnets set the film's thinning and inner displacements and each slab's far face, which DFT holds as they are. r²SCAN+rVV10 in our DFT code (PAW, 480 eV, dipole correction) relaxed up to 6 Å on each side of the interface, and the same atoms of each slab alone, for up to three pairs of endings. The values are those of the pair with the highest work of separation less the cost of its two cuts, which is the potential's less what the bare slabs gain in DFT. Band edges are those of the unstrained bulk crystals in HSE06, plus any spin–orbit shift, lined up by the atoms' potentials in each slab's middle, and followed to the interface along any field there. The spin–orbit shifts of PbClF are HSE06's own, on that build. They're how far the whole zone's edges move, against the mean potential, when the coupling is turned on. The spin–orbit shifts of SrZrO₃ are from r²SCAN in VASP.", "check_against_measurements": {"summary": "The valence offsets were compared with published measurements on 103 pairs, whatever face was measured, and the conduction offsets on 40, many of them derived from measured gaps. They were 0.91 and 0.93 eV off (root mean square). Half of the valence offsets were within 0.38 eV, but 19 missed by over 1 eV, and the worst by 3.9 eV. Sorted afterwards, those with a face that is said to be made neutral by a partly filled plane, or with a warning of a field, did no better than predicting no change, and those with a gap of over 6 eV were about 1.2 eV off. The work and the dipole are unchecked. About a fifth of the library was added after this comparison: most of its magnets, ordered alloys and semimetals, every crystal of over 24 atoms, and those with Pr, Nd or a noble gas.", "properties": {"valence offset": {"bar": "missed, with a mean error in a change of 0.92 eV, against a bar of 0.35 and 1.76 for predicting no change", "least_change_taken_as_resolved": "0.95 eV"}, "conduction offset": {"bar": "missed, with a mean error in a change of 0.70 eV, against a bar of 0.35 and 1.42 for predicting no change", "least_change_taken_as_resolved": "0.95 eV"}}}, "warnings": ["Nothing tests how far the two crystals would react in time, or whether this interface could be grown. Other faces, endings or oxygen contents can give very different values."], "caution": "Some of these results are doubtful; see the notes after them.", "substrate": {"formula": "SrZrO3", "space_group": "Pnma", "lattice_lengths_A": [5.826, 8.203, 5.782], "face": "(010)", "cells_in_the_ending": 1, "outer_planes_before_relaxing": "O₂, Zr₂ at 0.3 Å, O₂ at 0.6 Å, Sr₂O₂ at 2.4 Å", "on_the_relaxed_bare_face": "each element's outermost atom lies at a depth of 0.0 Å for O, 0.3 Å for Zr and 2.1 Å for Sr", "hse06_gap_eV": 5.3, "r2scan_rvv10_gap_without_spin_orbit_coupling_eV": 4.28, "spin_orbit_coupling_included": true, "bare_ionisation_energy_eV": 6.74, "bare_electron_affinity_eV": 1.43}, "film": {"formula": "PbClF", "space_group": "P4/nmm", "lattice_lengths_A": [4.088, 4.088, 7.194], "face": "(001)", "cells_in_the_ending": 1, "outer_planes_before_relaxing": "Cl, Pb at 1.0 Å, F₂ at 2.5 Å", "on_the_relaxed_bare_face": "each element's outermost atom lies at a depth of 0.0 Å for Cl, 1.1 Å for Pb and 2.5 Å for F", "note": "The lattice lengths are the unstrained crystal's, and the bare levels the strained film's.", "hse06_gap_eV": 4.19, "r2scan_rvv10_gap_without_spin_orbit_coupling_eV": 3.88, "spin_orbit_coupling_included": true, "bare_ionisation_energy_eV": 8.14, "bare_electron_affinity_eV": 3.95}, "fit": "2 cells of PbClF(001) on 1 of SrZrO₃(010), with [1-10] along [001], in 33.7 Å² and 86 atoms; the film is strained by +0.8% and +0.0% in the plane and −0.3% along its normal", "values": {"valence_offset_eV": -1.23, "conduction_offset_eV": -2.34, "work_of_separation_J_per_m2": 0.69, "shortest_distance_across_A": 2.74, "interface_dipole_eV": 0.17, "alignment": "staggered (type II), with the lower conduction edge in PbClF and the higher valence edge in SrZrO₃"}, "standard_errors": {}, "definitions": {"valence_offset_eV": "The film's valence edge less the substrate's.", "conduction_offset_eV": "The film's conduction edge less the substrate's.", "work_of_separation_J_per_m2": "The energy to part the interface into two relaxed slabs, with the film still strained.", "shortest_distance_across_A": "The shortest distance between an atom of the substrate and one of the film.", "interface_dipole_eV": "How far joining raises the film's levels against the substrate's, from where a common vacuum level puts them."}, "search": ["the learned potential PET-MAD, with D3's dispersion, relaxed 32 placings of 2 pairs of endings, and has a work of separation of 0.78 J/m² for this one", "SrZrO₃ ends, before relaxing and in one cell of its face, in O₂, Zr₂ at 0.3 Å, O₂ at 0.6 Å, Sr₂O₂ at 2.4 Å", "PbClF ends, before relaxing and in one cell of its face, in Cl, Pb at 1.0 Å, F₂ at 2.5 Å"], "other_endings": ["in the same DFT with SrZrO₃ ending in Sr₂O₂, O₂ at 1.7 Å, Zr₂ at 2.1 Å, O₂ at 2.4 Å, which ranks 0.10 J/m² behind: valence offset −1.44 eV, conduction offset −2.55 eV, dipole +1.42 eV and work of separation 0.59 J/m², with a bare ionisation energy of 5.27 eV for SrZrO₃ and Cl–Sr nearest across (its joined cell's furthest atom, of Sr, moved 0.26 Å)"], "bonding": "shortest distance across 2.74 Å (Cl–Zr, the film's atom first); contacts within 1.17 times their covalent radii and 0.7 Å of both atoms' shortest: Cl–Zr 5.9 per nm² at 2.74 Å", "structure": {"cell_A": [[5.782, 0.0, 0.0], [0.0, 5.826, 0.0], [0.0, 0.0, 53.76]], "symbols": "Sr Sr O O O O Zr Zr O O Sr Sr O O O O Zr Zr O O Sr Sr O O O O Zr Zr O O Sr Sr O O O O Zr Zr O O Sr Sr O O O O Zr Zr O O Cl Pb F F Pb Cl Cl Pb F F Pb Cl Cl Pb F F Pb Cl Cl Pb F F Pb Cl Cl Pb F F Pb Cl Cl Pb F F Pb Cl", "substrate_atoms": 50, "positions_from_the_learned_potential_A": [[3.01, 0.24, 6.78], [5.67, 3.15, 6.78], [3.27, 2.74, 6.63], [5.4, 5.65, 6.63], [1.16, 1.74, 8.38], [1.73, 4.65, 8.38], [0.01, 0.02, 8.63], [2.88, 2.93, 8.63], [4.62, 4.08, 8.93], [4.06, 1.17, 8.93], [2.91, 5.64, 10.74], [5.76, 2.73, 10.74], [2.48, 3.03, 10.73], [0.41, 0.12, 10.73], [4.12, 1.24, 12.45], [4.55, 4.15, 12.45], [2.89, 2.91, 12.77], [0.0, 0.0, 12.77], [1.66, 4.59, 13.08], [1.23, 1.67, 13.08], [2.86, 0.18, 14.82], [0.04, 3.09, 14.82], [3.31, 2.81, 14.82], [5.36, 5.72, 14.82], [1.23, 1.67, 16.56], [1.66, 4.59, 16.56], [0.0, 0.0, 16.87], [2.89, 2.91, 16.87], [4.55, 4.15, 17.18], [4.12, 1.24, 17.18], [2.93, 5.65, 18.92], [5.75, 2.74, 18.92], [2.47, 3.02, 18.92], [0.42, 0.11, 18.92], [4.13, 1.26, 20.61], [4.54, 4.17, 20.62], [2.89, 2.9, 20.97], [0.0, 5.82, 20.97], [1.67, 4.6, 21.27], [1.22, 1.69, 21.27], [2.84, 0.12, 23.14], [0.05, 3.04, 23.13], [3.3, 2.82, 23.01], [5.37, 5.75, 23.01], [1.34, 1.54, 24.73], [1.54, 4.45, 24.74], [5.72, 0.02, 24.99], [2.94, 2.93, 24.99], [4.49, 4.2, 25.21], [4.16, 1.29, 25.22], [2.89, 0.07, 47.13], [5.78, 0.07, 46.05], [4.34, 1.52, 44.56], [4.34, 4.44, 44.57], [2.89, 0.07, 43.09], [5.78, 0.07, 42.03], [2.89, 0.07, 39.9], [5.78, 0.07, 38.86], [4.34, 1.52, 37.38], [4.34, 4.44, 37.38], [2.89, 0.07, 35.9], [5.78, 0.07, 34.86], [2.89, 0.07, 32.73], [0.01, 0.07, 31.74], [4.33, 1.52, 30.21], [4.34, 4.44, 30.21], [2.9, 0.08, 28.77], [0.09, 0.07, 27.78], [0.0, 2.98, 47.13], [2.88, 2.99, 46.05], [1.45, 4.44, 44.56], [1.45, 1.53, 44.57], [5.78, 2.98, 43.09], [2.89, 2.98, 42.03], [5.78, 2.98, 39.9], [2.89, 2.98, 38.86], [1.44, 4.44, 37.38], [1.44, 1.52, 37.38], [5.78, 2.98, 35.9], [2.89, 2.98, 34.86], [5.78, 2.98, 32.73], [2.88, 2.98, 31.74], [1.44, 4.43, 30.21], [1.44, 1.52, 30.21], [5.77, 2.99, 28.77], [2.79, 2.98, 27.78]], "relaxed_positions_A": [[3.01, 0.24, 6.78], [5.67, 3.15, 6.78], [3.27, 2.74, 6.63], [5.4, 5.65, 6.63], [1.16, 1.74, 8.38], [1.73, 4.65, 8.38], [0.01, 0.02, 8.63], [2.88, 2.93, 8.63], [4.62, 4.08, 8.93], [4.06, 1.17, 8.93], [2.91, 5.64, 10.74], [5.76, 2.73, 10.74], [2.48, 3.03, 10.73], [0.41, 0.12, 10.73], [4.12, 1.24, 12.45], [4.55, 4.15, 12.45], [2.89, 2.91, 12.77], [0.0, 0.0, 12.77], [1.66, 4.59, 13.08], [1.23, 1.67, 13.08], [2.86, 0.18, 14.82], [0.04, 3.09, 14.82], [3.31, 2.81, 14.82], [5.36, 5.72, 14.82], [1.23, 1.67, 16.56], [1.66, 4.59, 16.56], [0.0, 0.0, 16.87], [2.89, 2.91, 16.87], [4.55, 4.15, 17.18], [4.12, 1.24, 17.18], [2.93, 5.65, 18.92], [5.75, 2.74, 18.92], [2.47, 3.02, 18.92], [0.42, 0.11, 18.92], [4.14, 1.26, 20.63], [4.53, 4.17, 20.63], [2.89, 2.9, 20.96], [0.0, 5.81, 20.96], [1.64, 4.56, 21.3], [1.25, 1.65, 21.29], [2.82, 0.13, 23.11], [0.07, 3.05, 23.1], [3.33, 2.82, 23.02], [5.34, 5.74, 23.02], [1.32, 1.55, 24.74], [1.56, 4.46, 24.74], [5.71, 0.01, 24.99], [2.95, 2.92, 24.99], [4.55, 4.14, 25.29], [4.12, 1.23, 25.32], [2.9, 0.12, 46.94], [5.78, 0.13, 45.86], [4.35, 1.58, 44.37], [4.35, 4.49, 44.38], [2.9, 0.12, 42.9], [5.79, 0.12, 41.84], [2.9, 0.12, 39.71], [5.79, 0.12, 38.67], [4.34, 1.58, 37.19], [4.34, 4.49, 37.19], [2.9, 0.12, 35.71], [5.79, 0.12, 34.67], [2.9, 0.12, 32.54], [0.03, 0.13, 31.5], [4.35, 1.59, 30.02], [4.34, 4.51, 30.02], [2.95, 0.18, 28.52], [0.15, 0.13, 27.72], [0.01, 3.04, 46.94], [2.89, 3.04, 45.86], [1.46, 4.49, 44.37], [1.46, 1.58, 44.38], [5.79, 3.04, 42.9], [2.9, 3.03, 41.84], [5.79, 3.03, 39.71], [2.9, 3.03, 38.67], [1.45, 4.49, 37.19], [1.45, 1.58, 37.19], [5.79, 3.03, 35.71], [2.9, 3.03, 34.67], [5.79, 3.03, 32.54], [2.88, 3.05, 31.5], [1.45, 4.49, 30.05], [1.46, 1.58, 30.05], [5.76, 3.08, 28.55], [2.77, 3.05, 27.72]], "largest_force_eV_per_A": 0.064}, "notes_on_the_results": {"warnings": ["The comparison with measurements had no search of the whole zone, and took every spin–orbit shift from r²SCAN, so it doesn't test how the edges of PbClF are found here."]}, "run_times": ["structure search with the learned potential PET-MAD and D3 (86 atoms): 206 s on 16 vCPUs (AMD EPYC).", "r²SCAN+rVV10 potentials and edges of a bulk crystal in our DFT code, 2 runs (6 to 20 atoms): 6 to 7 s each on 16 vCPUs (AMD EPYC).", "HSE06 band edges of a bulk crystal in our DFT code (20 atoms): 8 s on 60 vCPUs (AMD EPYC).", "HSE06 band edges of a bulk crystal in our DFT code (6 atoms): 7 s on 16 vCPUs (AMD EPYC).", "r²SCAN+rVV10 relaxation of a slab in our DFT code, 5 runs (36 to 86 atoms): 49 to 444 s each on 16 vCPUs (AMD EPYC, Intel Xeon).", "r²SCAN+rVV10 single point of a slab in our DFT code, 5 runs (36 to 86 atoms): 12 to 64 s each on 16 vCPUs (AMD EPYC).", "HSE06 band edges of SrZrO₃, at listed points and over the zone, in our DFT code (20 atoms): 13 s on 16 vCPUs (Intel Xeon).", "HSE06 band edges of PbClF, at listed points and over the zone, in our DFT code (6 atoms): 9 s on 16 vCPUs (AMD EPYC).", "HSE06 band edges of PbClF over the zone, without and with spin–orbit coupling, each started from r²SCAN, in our DFT code (6 atoms): 44 s on 16 vCPUs (Intel Xeon)."]}